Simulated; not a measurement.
{"formula": "CuMg31O32", "space_group": "Pm-3m", "property": "phonon spectrum", "method": {"name": "harmonic phonons by finite displacements in r²SCAN", "program": "Our DFT code for the forces and phonopy 4.13 for the interpolation, with our own scripts for the force constants and sums", "known_error": "In our tests of r²SCAN, 11 of 136 crystals with a measured structure had an imaginary mode, and in 7 crystals whose lowest mode was at 20i to 73i cm⁻¹, VASP's lay within 9 cm⁻¹ of it."}, "notes": ["The force constants are from frozen waves at 6 distinct wavevectors, on a superlattice that is at least 16 Å across.", "Its magnetic state has less symmetry than its space group, as has any distortion that comes with it, which can split modes, and where it makes two kinds of one named point, the softer is listed.", "The LO–TO splitting is from Born charges and ε∞ found by perturbation theory in our DFT code with PBEsol+U, on the crystal as relaxed in PBEsol+U, with a U of 7 eV on Cu, so the longitudinal modes and the highest frequency are less sure than the rest.", "The optical frequencies at Γ are without the shift of the longitudinal modes.", "The zone's boundary is listed only where a wave doubles the cell.", "But for a few atoms, the crystal's cell is nearly 32 copies of a smaller one.", "The smaller cell's bands and phonon branches are folded into this one's zone, so a gap may be direct, or a state or mode lie at Γ, only by that folding.", "The dispersion's lines are in the reciprocal axes of the conventional cell, and run from Γ up to the wave that doubles the primitive cell. A point with * is interpolated, which is least sure for the lowest branches, and can make a real mode imaginary. At ζ = 0 the longitudinal modes have their shift for that direction. The moments make some equivalent directions unlike. Each line is only one of those, and its indices don't say which. Only the lowest and the highest modes are listed, and … stands for the rest.", "A negative frequency is an imaginary one.", "The remaining notes are on the crystal's structure and ground state.", "r²SCAN can choose the wrong magnetic order, or give one to a crystal that really has none."], "caution": "Some of these results are doubtful; see the notes after them.", "structure": {"cell": {"a": 8.411}, "sites": [["Cu", "1a", 0, 0, 0], ["Mg", "1b", 0.5, 0.5, 0.5], ["Mg", "3c", 0, 0.5, 0.5], ["Mg", "3d", 0.5, 0, 0], ["Mg", "12i", 0, 0.2495, 0.2495], ["Mg", "12j", 0.5, 0.2499, 0.2499], ["O", "6e", 0.2522, 0, 0], ["O", "6f", 0.25, 0.5, 0.5], ["O", "8g", 0.2497, 0.2497, 0.2497], ["O", "12h", 0.2499, 0.5, 0]], "relaxed_in": "r²SCAN", "starting_structure": "a guess, made by putting other elements into another crystal's structure, and relaxing or resizing it with learned potentials"}, "values": {"has_imaginary_modes": true, "most_imaginary_frequency_cm-1": -32, "most_imaginary_at": "M", "highest_frequency_cm-1": 698, "optical_frequencies_at_gamma_cm-1": [174, 174, 185, 189, 214, 219, 219, 220, 220, 220, 220, 222, 222, 237, 237, 238, 263, 263, 263, 266, 268, 268, 269, 269, 271, 271, 273, 274, 274, 275, 278, 278, 280, 282, 289, 289, 293, 293, 294, 306, 306, 311, 318, 320, 320, 323, 324, 324, 325, 325, 325, 325, 325, 327, 328, 329, 334, 339, 339, 342, 345, 347, 356, 360, 361, 361, 363, 366, 366, 366, 368, 368, 368, 370, 372, 372, 372, 372, 373, 376, 376, 376, 376, 376, 377, 377, 377, 377, 378, 378, 379, 385, 385, 385, 392, 392, 397, 405, 405, 409, 409, 413, 413, 413, 414, 415, 415, 415, 415, 416, 417, 417, 420, 420, 421, 421, 422, 422, 427, 427, 432, 435, 435, 437, 439, 441, 441, 445, 445, 447, 449, 449, 449, 452, 455, 455, 456, 456, 456, 457, 458, 464, 466, 466, 468, 471, 471, 473, 499, 499, 499, 501, 501, 502, 502, 503, 503, 512, 512, 513, 537, 541, 541, 551, 553, 553, 561, 578, 578, 578, 580, 585, 586, 586, 592, 592, 595, 595, 595, 596, 596, 598, 599, 622, 622, 627, 628, 629, 632], "highest_longitudinal_frequency_at_gamma_cm-1": 697, "frequencies_at_zone_boundary_cm-1": {"M": [-32, 140, 140, 147, 160, 177, 177, 181, 190, 190, 206, 221, 242, 242, 242, 243, 244, 248, 248, 249, 258, 259, 260, 260, 260, 261, 261, 261, 265, 270, 270, 280, 287, 287, 290, 290, 290, 290, 292, 293, 293, 295, 296, 298, 298, 298, 298, 298, 299, 306, 309, 309, 312, 314, 314, 314, 320, 320, 326, 328, 329, 329, 329, 331, 370, 371, 371, 379, 380, 380, 380, 382, 382, 385, 386, 390, 390, 392, 393, 393, 393, 393, 394, 394, 394, 394, 394, 394, 395, 396, 398, 398, 399, 400, 400, 400, 400, 401, 404, 404, 404, 408, 409, 409, 410, 410, 410, 410, 414, 414, 417, 418, 418, 418, 418, 418, 419, 419, 420, 421, 421, 424, 425, 425, 426, 427, 427, 427, 428, 428, 428, 428, 430, 435, 435, 435, 438, 438, 438, 439, 449, 465, 465, 465, 466, 468, 468, 468, 476, 476, 478, 488, 489, 489, 489, 490, 490, 491, 491, 498, 526, 534, 534, 535, 548, 548, 550, 550, 551, 553, 553, 554, 554, 555, 562, 563, 564, 564, 565, 565, 616, 629, 631, 631, 633, 633, 635, 636, 676, 676, 683, 687], "R": [43, 157, 157, 159, 182, 182, 182, 182, 182, 184, 185, 185, 186, 186, 186, 187, 222, 222, 231, 254, 273, 275, 278, 278, 280, 281, 281, 281, 283, 283, 283, 283, 284, 285, 285, 285, 285, 286, 286, 288, 302, 310, 310, 323, 323, 323, 324, 326, 326, 327, 328, 330, 330, 330, 330, 330, 331, 332, 332, 332, 332, 332, 332, 332, 332, 333, 333, 333, 333, 334, 334, 334, 374, 380, 380, 380, 382, 385, 385, 386, 386, 388, 392, 392, 393, 395, 396, 396, 396, 405, 406, 406, 407, 408, 408, 408, 410, 410, 410, 412, 413, 413, 414, 414, 414, 414, 415, 415, 415, 415, 415, 417, 417, 420, 420, 427, 433, 435, 436, 436, 437, 437, 438, 439, 439, 439, 439, 441, 441, 443, 443, 444, 444, 445, 445, 445, 445, 447, 447, 448, 450, 450, 452, 452, 453, 454, 455, 455, 456, 456, 456, 456, 457, 457, 457, 457, 458, 458, 459, 463, 550, 550, 552, 559, 559, 560, 561, 562, 562, 562, 563, 564, 564, 565, 565, 565, 566, 566, 566, 567, 567, 567, 569, 570, 668, 673, 673, 682, 682, 683, 683, 685], "X": [118, 120, 121, 123, 130, 160, 188, 192, 197, 200, 226, 231, 231, 233, 233, 233, 254, 256, 258, 258, 259, 260, 260, 261, 262, 262, 271, 272, 272, 274, 274, 274, 275, 276, 276, 278, 285, 288, 289, 290, 291, 292, 294, 298, 298, 301, 302, 303, 307, 309, 313, 314, 314, 317, 317, 321, 326, 329, 337, 341, 347, 354, 356, 357, 360, 362, 362, 363, 364, 364, 365, 365, 368, 369, 369, 370, 372, 372, 372, 373, 374, 377, 386, 386, 386, 387, 390, 390, 392, 393, 397, 398, 398, 399, 400, 401, 403, 403, 404, 404, 405, 405, 407, 407, 408, 408, 409, 409, 410, 412, 412, 412, 413, 414, 416, 416, 418, 420, 421, 421, 421, 426, 427, 427, 428, 429, 429, 433, 434, 436, 444, 444, 445, 445, 445, 446, 447, 449, 449, 454, 460, 461, 468, 475, 478, 479, 484, 484, 485, 485, 486, 488, 488, 488, 488, 492, 494, 500, 501, 501, 525, 529, 530, 531, 534, 534, 535, 536, 538, 541, 544, 548, 563, 570, 589, 591, 597, 598, 598, 599, 599, 601, 620, 625, 626, 629, 629, 631, 633, 634, 680, 691]}, "dispersion_cm-1": {"(ζ, 0, 0)": {"ζ = 0": [0, 0, 0, 174, 174, 185, 189, 214, 219, 219, 220, 220, 220, 221, 222, 222, 237, 237, 238, 263, 263, 263, 266, "…", 627, 628, 629, 632, 697], "ζ = 1/4*": [63, 63, 91, 167, 167, 186, 187, 188, 188, 223, 223, 225, 225, 232, 234, 239, 239, 250, 250, 252, 256, 256, "…", 627, 627, 628, 632, 668, 698], "ζ = 1/2": [120, 120, 125, 125, 165, 184, 184, 185, 185, 201, 230, 230, 231, 231, 237, 237, 242, 248, 258, 258, 258, "…", 632, 632, 632, 633, 689, 694]}, "(ζ, ζ, 0)": {"ζ = 0": [0, 0, 0, 174, 174, 185, 189, 214, 219, 219, 220, 220, 220, 221, 222, 222, 237, 237, 238, 263, "…", 627, 628, 629, 632, 694], "ζ = 1/4*": [70, 89, 130, 162, 167, 168, 177, 188, 194, 203, 207, 222, 225, 236, 237, "…", 632, 646, 663, 670, 697], "ζ = 1/2": [113, 141, 144, 150, 154, 175, 178, 180, 187, 193, 198, 211, 240, 242, 245, "…", 634, 679, 681, 686, 689]}, "(ζ, ζ, ζ)": {"ζ = 0": [0, 0, 0, 174, 174, 185, 189, 214, 219, 219, 220, 220, 220, 221, 222, 222, 237, 237, 238, 263, "…", 627, 628, 629, 632, 693], "ζ = 1/4*": [73, 96, 145, 159, 169, 171, 178, 187, 190, 191, 203, 216, 217, 220, 229, "…", 649, 664, 665, 671, 697], "ζ = 1/2": [43, 157, 157, 159, 182, 182, 182, 182, 183, 184, 185, 185, 186, 186, 186, 187, 222, 222, 231, 254, 273, "…", 668, 673, 673, 682, 682, 683, 683, 685]}}, "density_of_states": {"bin_width_cm-1": 40, "percent_of_modes": [0, 0, 1, 1, 3, 4, 8, 12, 6, 14, 20, 10, 5, 6, 5, 3, 2, 1], "percent_imaginary": "<0.1"}, "mean_frequency_cm-1": null, "zero_point_energy_meV_per_atom": null, "vibrational_entropy_J_per_K_mol_atoms": null, "isochoric_heat_capacity_J_per_K_mol_atoms": null}, "ground_state": {"method": "r²SCAN", "program": "our DFT code", "energy_above_hull_meV_per_atom": 9, "magnetic_order": "ferromagnetic", "kind_of_order_is_decided_in_this_method": false}, "notes_on_the_results": {"notes": ["There are imaginary modes at 1 of the 6 wavevectors that were calculated. The lowest calculated mode is 32i cm⁻¹ at M. It has 60% of its kinetic energy on O and 40% on Mg. O moves furthest. So the crystal would distort at 0 K, unless zero-point motion prevents it. Heat can make such a structure stable, which harmonic phonons can't show.", "The sums over the modes don't count as values, since they need every mode to be real. With every imaginary mode taken as a real one of the same size, the sums over the zone give a mean frequency of 397 cm⁻¹, a zero-point energy of 73.8 meV per atom, and at 298 K an entropy of 13.8 and a heat capacity of 18.4 J/(K·mol of atoms).", "The forces are those of its calculated ferromagnetic order at 0 K.", "The remaining notes are on the crystal's structure and ground state.", "The magnetic order is undecided, since the lowest states are too close to rank with confidence. The spins lie 8.4 Å or more apart and hardly couple, so they would be paramagnetic at all but the lowest temperatures.", "A distortion to a lower symmetry strains the crystal by up to 0.4% and shifts atoms by up to 0.08 Å, which is averaged out in the structure that is given.", "Without a U, the gap in r²SCAN of a compound with moments on an open d shell can be several times too narrow."]}, "run_times": {"this_property": ["Our DFT code, r²SCAN single point, 48 runs (spin-polarised): from 97 s (64 atoms, 128 k-points) to 13 min (128 atoms, 64 k-points) on 16 vCPUs (AMD EPYC), summing to 4.7 h.", "Our DFT code, r²SCAN single point, 100 runs (128 atoms, spin-polarised): from 5.7 min to 9.3 min (both of those: 64 k-points) on 32 vCPUs (AMD EPYC), summing to 11 h.", "Our DFT code, PBEsol+U single point, 2 runs (64 atoms, 3×3×3 k-mesh, spin-polarised): 17 to 21 s each on 16 vCPUs (AMD EPYC).", "Our DFT code, PBEsol+U search for the lowest filling of the orbitals (64 atoms, 4 k-points, spin-polarised, light settings): 78 s on 16 vCPUs (AMD EPYC).", "Our DFT code, PBEsol+U relaxation, 2 runs (64 atoms, spin-polarised): 43 s (3×3×3 k-mesh, 7 steps) and 43 s (5×5×5 k-mesh, 2 steps) on 16 vCPUs (AMD EPYC).", "Our DFT code, PBEsol+U single point with band energies, 2 runs (64 atoms, 5×5×5 k-mesh, spin-polarised): 78 s (bands at 33 k-points) and 1.8 min (bands at 52 k-points) on 16 vCPUs (AMD EPYC).", "Our DFT code, PBEsol+U DFPT permittivity and Born charges with their ground state (64 atoms, 36 k-points, 4×4×4 k-mesh for the field's response in a reduced basis, spin-polarised): 10 min on 32 vCPUs (AMD EPYC).", "phonopy, phonon spectrum and thermal properties from given force constants (64 atoms): 15 s on 4 vCPUs (AMD EPYC).", "phonopy, phonon density of states from given force constants (64 atoms): 5 s on 4 vCPUs (AMD EPYC).", "phonopy, phonon dispersion from given force constants (64 atoms): 4 s on 4 vCPUs (AMD EPYC).", "Together these used 440 vCPU-hours."]}}